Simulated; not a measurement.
{"series": "Adsorption of the compounds MCl4 on fluorinated rutile SnO₂(110), with 4.7 terminal F and 4.7 bridging F per nm²", "what_changes": "the central atom M", "about": "These values are gathered from the members' own records, and the series may have further members that aren't given here. A pair of members is compared in the methods that have both. The methods disagree on it if two put it in opposite orders, each by more than any stated margin, and it's otherwise too close to tell if one is within that margin. Signs are counted likewise. A percentage is null where the mean size is within the margin. Agreement between methods doesn't show that they're right.", "quantities": [{"quantity": "adsorption energy, in eV", "methods_and_checks": ["Plane-wave PAW DFT, with one adsorbate in a periodic slab's cell. A learned potential proposed the poses, r²SCAN+rVV10 relaxed the best, and the other functionals took its lowest structure, which they relaxed again on metals and left as it was elsewhere, so another form may be lower in them. Each value is for the lowest structure found in which the adsorbate stays whole, counted from the clean slab and the free adsorbate, and is negative for binding. A member that reacted in every start, or in effect in its lowest structure, is missing. Reactions weren't searched for and no barrier was calculated, so a member with no remark on a lower product may be only metastable too. Members can also differ in their cell, as each one's coverage shows, and unlike surfaces in their slab's thickness and in how fully they're ended."], "members": [{"member": "SiCl4", "note": "0.8 per nm²; no bond to the surface; the search also met a lower product of a reaction, at -1.22 eV in r²SCAN+rVV10; its class is unchecked against measurements", "r²SCAN+rVV10": -0.45, "rev-vdW-DF2": -0.35, "RPBE-D3": -0.35, "HSE06-D3": -0.53, "ωB97M-V": -0.46}, {"member": "TiCl4", "note": "0.8 per nm²; Ti bonded to the surface's F at 2.29 Å; its class is unchecked against measurements; its own record has a doubt", "r²SCAN+rVV10": -0.56, "rev-vdW-DF2": -0.31, "RPBE-D3": -0.14, "HSE06-D3": -0.55}, {"member": "ZrCl4", "note": "0.8 per nm²; Zr bonded to the surface's F at 2.10 Å, with 1 Zr–Cl bond much stretched, with 1 Sn–F bond of the slab opened; its class is unchecked against measurements; its own record has a doubt", "r²SCAN+rVV10": -1.43, "rev-vdW-DF2": -1.08, "RPBE-D3": -0.8, "HSE06-D3": -1.47, "ωB97M-V": -1.52}, {"member": "HfCl4", "note": "0.8 per nm²; Hf bonded to the surface's F at 2.08 Å, with 1 Hf–Cl bond much stretched, with 1 Sn–F bond of the slab opened; its class is unchecked against measurements; its own record has a doubt", "r²SCAN+rVV10": -1.43, "rev-vdW-DF2": -1.05, "RPBE-D3": -0.76, "HSE06-D3": -1.44, "ωB97M-V": -1.5}], "agreement": {"margin": 0.05, "all methods": {"on_each_member's_sign": {"agree": 4, "disagree": 0}, "on_each_pair's_order": {"agree": 4, "disagree": 1, "too_close_to_tell": 1}}, "rev-vdW-DF2 against r²SCAN+rVV10": {"on_each_member's_sign": {"agree": 4, "disagree": 0}, "on_each_pair's_order": {"agree": 4, "disagree": 0, "too_close_to_tell": 2}, "mean_difference": 0.27, "mean_absolute_difference_as_percent_of_the_mean_size": 27.9, "mean_absolute_difference_in_changes_between_members_as_percent_of_their_mean_size": 24.7}, "RPBE-D3 against r²SCAN+rVV10": {"on_each_member's_sign": {"agree": 4, "disagree": 0}, "on_each_pair's_order": {"agree": 4, "disagree": 1, "too_close_to_tell": 1}, "mean_difference": 0.455, "mean_absolute_difference_as_percent_of_the_mean_size": 47.0, "mean_absolute_difference_in_changes_between_members_as_percent_of_their_mean_size": 50.4}, "HSE06-D3 against r²SCAN+rVV10": {"on_each_member's_sign": {"agree": 4, "disagree": 0}, "on_each_pair's_order": {"agree": 4, "disagree": 0, "too_close_to_tell": 2}, "mean_difference": -0.03, "mean_absolute_difference_as_percent_of_the_mean_size": 3.6, "mean_absolute_difference_in_changes_between_members_as_percent_of_their_mean_size": 7.9}, "ωB97M-V against r²SCAN+rVV10": {"on_each_member's_sign": {"agree": 3, "disagree": 0}, "on_each_pair's_order": {"agree": 2, "disagree": 0, "too_close_to_tell": 1}, "mean_difference": -0.0567, "mean_absolute_difference_as_percent_of_the_mean_size": 5.1, "mean_absolute_difference_in_changes_between_members_as_percent_of_their_mean_size": 8.2}}}]}